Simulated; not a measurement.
{"series": "The (110) films of RuAl (CsCl type), with H on the upper face", "what_changes": "the thickness", "about": "These values are gathered from the members' own records, and the series may have further members that aren't given here. A pair of members is compared in the methods that have both. The methods disagree on it if two put it in opposite orders, each by more than any stated margin, and it's otherwise too close to tell if one is within that margin. Signs are counted likewise. A percentage is null where the mean size is within the margin. Agreement between methods doesn't show that they're right.", "quantities": [{"quantity": "the ballistic conductance per area along [001], in 1/(fΩ m²)", "methods_and_checks": ["Plane-wave DFT in VASP, for perfect, free-standing cuts through the crystal, relaxed in r²SCAN, and scaled to each other method's lattice. The cover has one atom in each repeat of the bare film, or 7.9 per nm². It's perfectly ordered, so it changes the bands but scatters nothing. Its atoms lie 3.0 Å apart, in rows that are 4.2 Å apart and run at 0° to [001] and 90° to [1-10]. Sizes are nominal. The ballistic conductance counts the open channels at 300 K, and isn't a resistivity. It hasn't been checked against measurements."], "members": [{"member": "0.63 nm, of Al3Ru3H", "note": "It has moments in r²SCAN, unlike the bulk in these runs. r²SCAN tends to overestimate a metal's moments, so they may be too large or spurious. The methods differ by over half on the largest moment, which is part of their spread.", "r²SCAN": 0.966, "PBEsol": 1.03, "RPBE": 1.02}, {"member": "1.05 nm, of Al5Ru5H", "note": "It has moments in r²SCAN, unlike the bulk in these runs. r²SCAN tends to overestimate a metal's moments, so they may be too large or spurious. The methods differ by over half on the largest moment, which is part of their spread.", "r²SCAN": 0.992, "PBEsol": 0.982, "RPBE": 0.974}, {"member": "1.90 nm, of Al9Ru9H", "note": "It has moments in r²SCAN, unlike the bulk in these runs. r²SCAN tends to overestimate a metal's moments, so they may be too large or spurious. Only r²SCAN's values are of a state with spin, as the other methods' final runs have none, which is part of their spread. In r²SCAN its moments gain under 5 meV, and weren't checked on denser k-points, so the state with no spin may be as low. In r²SCAN two starts ended in different states of the spins. Of the bare film. The methods differ by over half on the largest moment, which is part of their spread.", "r²SCAN": 1.11, "PBEsol": 1.14, "RPBE": 1.1}, {"member": "2.95 nm, of Al14Ru14H", "note": "Of the bare film. It has moments in r²SCAN, unlike the bulk in these runs. r²SCAN tends to overestimate a metal's moments, so they may be too large or spurious. Of the bare film. The methods differ by over half on the largest moment, which is part of their spread.", "r²SCAN": 1.13, "PBEsol": 1.15, "RPBE": 1.11}], "agreement": {"margin": 0.04, "all methods": {"on_each_member's_sign": {"agree": 4, "disagree": 0}, "on_each_pair's_order": {"agree": 4, "disagree": 0, "too_close_to_tell": 2}}, "PBEsol against r²SCAN": {"on_each_member's_sign": {"agree": 4, "disagree": 0}, "on_each_pair's_order": {"agree": 4, "disagree": 0, "too_close_to_tell": 2}, "mean_difference": 0.026, "mean_absolute_difference_as_percent_of_the_mean_size": 3.0, "mean_absolute_difference_in_changes_between_members_as_percent_of_their_mean_size": 38.0}, "RPBE against r²SCAN": {"on_each_member's_sign": {"agree": 4, "disagree": 0}, "on_each_pair's_order": {"agree": 4, "disagree": 0, "too_close_to_tell": 2}, "mean_difference": 0.0015, "mean_absolute_difference_as_percent_of_the_mean_size": 2.4, "mean_absolute_difference_in_changes_between_members_as_percent_of_their_mean_size": 37.7}}}, {"quantity": "the ballistic conductance per area along [1-10], in 1/(fΩ m²)", "methods_and_checks": ["Plane-wave DFT in VASP, for perfect, free-standing cuts through the crystal, relaxed in r²SCAN, and scaled to each other method's lattice. The cover has one atom in each repeat of the bare film, or 7.9 per nm². It's perfectly ordered, so it changes the bands but scatters nothing. Its atoms lie 3.0 Å apart, in rows that are 4.2 Å apart and run at 0° to [001] and 90° to [1-10]. Sizes are nominal. The ballistic conductance counts the open channels at 300 K, and isn't a resistivity. It hasn't been checked against measurements."], "members": [{"member": "0.63 nm, of Al3Ru3H", "note": "It has moments in r²SCAN, unlike the bulk in these runs. r²SCAN tends to overestimate a metal's moments, so they may be too large or spurious. The methods differ by over half on the largest moment, which is part of their spread.", "r²SCAN": 0.696, "PBEsol": 0.743, "RPBE": 0.727}, {"member": "1.05 nm, of Al5Ru5H", "note": "It has moments in r²SCAN, unlike the bulk in these runs. r²SCAN tends to overestimate a metal's moments, so they may be too large or spurious. The methods differ by over half on the largest moment, which is part of their spread.", "r²SCAN": 0.733, "PBEsol": 0.715, "RPBE": 0.707}, {"member": "1.90 nm, of Al9Ru9H", "note": "It has moments in r²SCAN, unlike the bulk in these runs. r²SCAN tends to overestimate a metal's moments, so they may be too large or spurious. Only r²SCAN's values are of a state with spin, as the other methods' final runs have none, which is part of their spread. In r²SCAN its moments gain under 5 meV, and weren't checked on denser k-points, so the state with no spin may be as low. In r²SCAN two starts ended in different states of the spins. Of the bare film. The methods differ by over half on the largest moment, which is part of their spread.", "r²SCAN": 0.855, "PBEsol": 0.838, "RPBE": 0.83}, {"member": "2.95 nm, of Al14Ru14H", "note": "Of the bare film. It has moments in r²SCAN, unlike the bulk in these runs. r²SCAN tends to overestimate a metal's moments, so they may be too large or spurious. Of the bare film. The methods differ by over half on the largest moment, which is part of their spread.", "r²SCAN": 0.859, "PBEsol": 0.851, "RPBE": 0.831}], "agreement": {"margin": 0.04, "all methods": {"on_each_member's_sign": {"agree": 4, "disagree": 0}, "on_each_pair's_order": {"agree": 4, "disagree": 0, "too_close_to_tell": 2}}, "PBEsol against r²SCAN": {"on_each_member's_sign": {"agree": 4, "disagree": 0}, "on_each_pair's_order": {"agree": 4, "disagree": 0, "too_close_to_tell": 2}, "mean_difference": 0.001, "mean_absolute_difference_as_percent_of_the_mean_size": 2.9, "mean_absolute_difference_in_changes_between_members_as_percent_of_their_mean_size": 33.4}, "RPBE against r²SCAN": {"on_each_member's_sign": {"agree": 4, "disagree": 0}, "on_each_pair's_order": {"agree": 4, "disagree": 0, "too_close_to_tell": 2}, "mean_difference": -0.012, "mean_absolute_difference_as_percent_of_the_mean_size": 3.5, "mean_absolute_difference_in_changes_between_members_as_percent_of_their_mean_size": 29.1}}}, {"quantity": "the adsorption energy over half a molecule, in eV", "methods_and_checks": ["Plane-wave DFT in VASP, for perfect, free-standing cuts through the crystal, relaxed in r²SCAN, and scaled to each other method's lattice. The cover has one atom in each repeat of the bare film, or 7.9 per nm². It's perfectly ordered, so it changes the bands but scatters nothing. Its atoms lie 3.0 Å apart, in rows that are 4.2 Å apart and run at 0° to [001] and 90° to [1-10]. Sizes are nominal. The ballistic conductance counts the open channels at 300 K, and isn't a resistivity. It hasn't been checked against measurements."], "members": [{"member": "0.63 nm, of Al3Ru3H", "note": "It has moments in r²SCAN, unlike the bulk in these runs. r²SCAN tends to overestimate a metal's moments, so they may be too large or spurious. The methods differ by over half on the largest moment, which is part of their spread.", "r²SCAN": -0.79, "PBEsol": -0.92, "RPBE": -0.57}, {"member": "1.05 nm, of Al5Ru5H", "note": "It has moments in r²SCAN, unlike the bulk in these runs. r²SCAN tends to overestimate a metal's moments, so they may be too large or spurious. The methods differ by over half on the largest moment, which is part of their spread.", "r²SCAN": -0.8, "PBEsol": -0.94, "RPBE": -0.59}, {"member": "1.90 nm, of Al9Ru9H", "note": "It has moments in r²SCAN, unlike the bulk in these runs. r²SCAN tends to overestimate a metal's moments, so they may be too large or spurious. Only r²SCAN's values are of a state with spin, as the other methods' final runs have none, which is part of their spread. In r²SCAN its moments gain under 5 meV, and weren't checked on denser k-points, so the state with no spin may be as low. In r²SCAN two starts ended in different states of the spins. Of the bare film. The methods differ by over half on the largest moment, which is part of their spread.", "r²SCAN": -0.79, "PBEsol": -0.92, "RPBE": -0.58}, {"member": "2.95 nm, of Al14Ru14H", "note": "Of the bare film. It has moments in r²SCAN, unlike the bulk in these runs. r²SCAN tends to overestimate a metal's moments, so they may be too large or spurious. Of the bare film. The methods differ by over half on the largest moment, which is part of their spread.", "r²SCAN": -0.79, "PBEsol": -0.92, "RPBE": -0.58}], "agreement": {"margin": 0.03, "all methods": {"on_each_member's_sign": {"agree": 4, "disagree": 0}, "on_each_pair's_order": {"agree": 0, "disagree": 0, "too_close_to_tell": 6}}, "PBEsol against r²SCAN": {"on_each_member's_sign": {"agree": 4, "disagree": 0}, "on_each_pair's_order": {"agree": 0, "disagree": 0, "too_close_to_tell": 6}, "mean_difference": -0.132, "mean_absolute_difference_as_percent_of_the_mean_size": 16.7, "mean_absolute_difference_in_changes_between_members_as_percent_of_their_mean_size": null}, "RPBE against r²SCAN": {"on_each_member's_sign": {"agree": 4, "disagree": 0}, "on_each_pair's_order": {"agree": 0, "disagree": 0, "too_close_to_tell": 6}, "mean_difference": 0.213, "mean_absolute_difference_as_percent_of_the_mean_size": 26.8, "mean_absolute_difference_in_changes_between_members_as_percent_of_their_mean_size": null}}}]}